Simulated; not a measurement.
{"film": "amorphous Sn–Zn oxide (Sn:Zn = 2:1)", "defect": "an oxygen vacancy", "series": "Oxygen vacancies in amorphous Sn–Zn oxide (Sn:Zn = 2:1), from site to site", "method": "Plane-wave PAW DFT in our DFT code, at the one k-point (¼, ¼, ¼) and at the film's own fixed lattice. r²SCAN found the structures, with the middle of a smooth cutoff at 330 eV in the searches and then at 540 eV. HSE06, DD-PBE0 and HISS are single points at those structures, at 510 eV. DD-PBE0 has 1/ε∞ = 0.261 of exact exchange, by the film's calculated ε∞, and HISS is a double range-separated hybrid. An even number of electrons was relaxed without spin, and then tested for a lower magnetic state in r²SCAN, but in the hybrids only at saddles with a narrow gap. \"HSE06, relaxed\" is no single point, but has each structure converged again in HSE06. At each charge DFT relaxed starting structures about the site, and for a full shell that stayed there a learned potential proposed more. The lowest form at the site was taken, which needn't be the lowest in the cell. Where hops were searched, it then settled, step by step, into any lower minimum that it reaches with its electrons kept, either over less than 0.2 eV or, if that minimum is no hop away, by a way no higher than its lowest hop. Values are for the settled form unless they say otherwise. A vacancy lies at that O site of the perfect film which is left over when all O are matched to those by the least movement, so it can move while trapped electrons stay on some of the same metals. An ionised one often settles at another site, and its main level then includes that move. Annealing, which wasn't done, would let an ionised one find lower sites and the glass close up further about it, and so raise its levels. Where no other start held two electrons, some moved metals or an O by 1 to 3 Å to make room for them, and how fast such a form arises is unknown. A hop moves an O or H by over 1.5 Å to another site, or changes what an H is bonded to. It keeps any trapped electrons at every minimum and saddle on its way, and in r²SCAN has a barrier back of at least 0.15 eV. Its barrier is r²SCAN's highest saddle over the start, with no zero-point energy or correction for images. Where it has several, those within 0.1 eV of that one were tested too, and some lower ones, as where its prefactor is large. Its rate adds the waiting time over any of them that lengthens the wait by a quarter or more in some method. An untested one may still be the slowest. A rate is along that one way, and counts no time in any minimum but the start. A hop's end may fall further. A single hop may be undone, so these aren't the activation energies of diffusion. Climbing-image nudged elastic bands (NEBs) ran towards the likeliest neighbouring minima. A saddle was sought at each hump, and any that converged was relaxed down both sides, until saddles, or NEBs with no hump, joined the two ends, or a few rounds had run. The lowest hops found are given, with each sort of end in turn. Rates are from harmonic transition-state theory with quantum modes and no thermal expansion, times Skodje and Truhlar's tunnelling factor for a parabolic barrier. A prefactor is one saddle's rate divided by exp(−barrier/kT), so it includes the zero-point energy, which the barrier leaves out. Every method's rate has r²SCAN's prefactor, in which any other mode within 15 cm⁻¹ of zero counts as 15. The modes are the whole cell's, at the lower cutoff. Structures and charges are r²SCAN's. A metal counts as bonded to O and to H within 2.6 and 2.35 Å for Sn and 2.5 and 2.25 Å for Zn. A bond to O is broken or made if it passes that by 0.15 Å on both sides. Coordinates are in Å from the O, the vacant site, the H or the middle of two H.", "film's_making": "The film is modelled by 6 cubic and periodic cells of 152 atoms, with no surface and no hydrogen of their own. They're fully oxidised (Sn at +4, Zn at +2), so no cation dopes them, and they have no carriers. A learned potential cooled each from a melt, at 30 K/ps from 1,900 to 700 K, at no pressure. Its cations began mixed at random, and cells so small can't show whether they would separate. r²SCAN relaxed the cells to zero pressure, though a cube keeps a shear stress, mostly of 1 to 2 GPa, and aged them: it put a vacancy (neutral, and +2) or a proton at each O, or a hydride beside each metal atom, relaxed, undid that and relaxed again, and kept forms that were over 0.04 eV lower with no O–O or metal–metal bond. A wider search can still find lower ones. A sputtered or ALD film isn't made so, and its structure may differ.", "known_errors": "A random sample of defects was repeated, across some tens of amorphous oxides of In or Sn with various other cations. At the same structures, 55 r²SCAN barriers differed in VASP by 0.04 eV (root mean square; 5% of their mean). Against the RPA at the same structures, 227 barriers differed by 14% of their mean in r²SCAN, 8% in HSE06, 7% in DD-PBE0 and 18% in HISS (root mean squares). On average r²SCAN's were 7% lower, and HISS's 7% higher. The following tests are of the same methods in amorphous In–Ga–Zn oxides, and not in this film. At 34 sites r²SCAN's search was repeated with twice the effort and another seed. Of their 50 lowest barriers, 37 stayed within 0.05 eV. The rest moved by a median of 24%, and three several-fold, mostly as the defect began in another form. At the full cutoff and with opposite finite differences, 12 hops' r²SCAN prefactors moved by 0.08 of a decade (root mean square; 20%), but the harmonic approximation itself wasn't tested. Converged again in cells eight times as large, in r²SCAN at the lower cutoff, 61 barriers moved by 0.10 eV (root mean square; 12% of their mean), and most where the defect rearranges the film widely. Nine more had saddles whose filled level lay over r²SCAN's conduction edge or within 0.3 eV of it, and at least four of those ionised. Even with their electrons kept at the defect, the nine fell by 25% on average (17% in HSE06 at those structures), and two by over 75%. ", "lab_check": "Nothing that this method gives for defects in this film has been checked against measurements. Against six measured amorphous oxides with Sn or Mg, HSE06's gaps were on average 31% too narrow, and HISS's and DD-PBE0's 12 and 15% off (root mean squares). What follows is of the same method in oxides of In, Ga and Zn alone. We found no measured barrier or rate that is known to be this defect's, so these values are unchecked. Models of films' anneals and transistors' drift that were built on like calculations have missed their tests against measurements.", "cell": {"atoms": "Sn38 Zn19 O95", "side_Å": 12.4, "film's_density_g/cm³": 6.33}, "site": "cell 5, site 150 (Sn3), an O that was chosen at random, apart from its cell's others", "charges": [{"charge": "+2", "start": {"vacant_O_site_in_the_perfect_film": {"its_metals_(and_how_many_O_each_has)": "Sn at 2.03 Å (6 O), Sn at 2.10 Å (6 O), Sn at 2.20 Å (7 O)", "Bader_charge_e": -1.28, "electron's_potential_energy_over_the_mean_at_O_eV": 0.12}}, "search": "13 relaxations at neighbouring places, 17 NEBs and 20 saddles", "hops": [{"hop": "the vacancy moves", "saddles_on_the_way": 2, "at_the_highest": "a rearrangement on the way", "film's_change": {"furthest_move": "O by 1.71 Å", "move_over_0.5_Å": "5 O, 1 Zn and 1 Sn", "bonds_broken": "3 Sn–O and 2 Zn–O", "bonds_made": "5 Sn–O"}, "saddle": {"its_unstable_mode_moves_most": "O", "moving_O's_metals": "Sn at 1.91 Å (5 O), Sn at 1.96 Å (5 O)", "atoms_within_3.5_Å_of_the_moving_O_xyz": "O 0.00 0.00 0.00; Sn 1.85 -0.44 -0.21; Sn -1.65 -0.54 0.91; O -2.62 0.34 -0.61; O -1.05 0.64 2.42; O 1.93 0.41 -2.12; O 1.55 -2.07 -1.39; O -0.82 -0.47 -2.78; O 1.86 -1.93 1.27; O -0.43 2.39 -1.82; O -0.80 -3.04 -0.21; Sn -0.36 -2.33 -2.12; O -1.15 -2.20 2.12; Sn 0.27 1.22 -3.25", "imaginary_wavenumber_cm⁻¹": 55}, "end": {"metals_about_the_emptied_site": "Sn2Zn2"}, "end_over_the_start_eV": {"r²SCAN": -0.91, "HSE06": -0.91, "DD-PBE0": -0.91, "HISS": -0.96, "HSE06, relaxed": -0.91}, "barrier_eV": {"r²SCAN": 0.21, "HSE06": 0.2, "DD-PBE0": 0.19, "HISS": 0.13, "HSE06, relaxed": 0.19}, "barrier's_range_across_methods": {"eV": 0.09, "percent_of_their_mean": 48}, "zero-point_change_eV": 0.01, "other_saddles_that_slow_it": [{"over_r²SCAN's_highest_eV": {"r²SCAN": -0.1, "HSE06": -0.05, "DD-PBE0": -0.05, "HISS": 0.03}, "imaginary_wavenumber_cm⁻¹": 126, "zero-point_change_eV": 0.01, "prefactor_THz": {"100 °C": 0.79, "250 °C": 0.83, "400 °C": 0.86}}], "rates": {"100 °C": {"prefactor_THz": 2.3, "log10_of_the_rate_per_second": {"r²SCAN": 9.4, "HSE06": 9.5, "DD-PBE0": 9.6, "HISS": 9.7, "HSE06, relaxed": 9.6}, "range_in_decades": 0.3}, "250 °C": {"prefactor_THz": 2.6, "log10_of_the_rate_per_second": {"r²SCAN": 10.2, "HSE06": 10.2, "DD-PBE0": 10.3, "HISS": 10.3, "HSE06, relaxed": 10.3}, "range_in_decades": 0.1}, "400 °C": {"prefactor_THz": 2.7, "log10_of_the_rate_per_second": {"r²SCAN": 10.6, "HSE06": 10.6, "DD-PBE0": 10.6, "HISS": 10.7, "HSE06, relaxed": 10.6}, "range_in_decades": 0.1}}, "notes": ["Its rates count the other saddle given too, while the barrier and the prefactor beside them are those of r²SCAN's highest alone. A height over it is from single points at both saddles, as the search left them, with spin tested only at a narrow gap. Relaxed HSE06 takes HSE06's."]}, {"hop": "the vacancy moves", "saddles_on_the_way": 2, "film's_change": {"furthest_move": "O by 2.48 Å", "move_over_0.5_Å": "7 O and 2 Sn", "bonds_broken": "6 Sn–O and 3 Zn–O", "bonds_made": "8 Sn–O and 3 Zn–O"}, "saddle": {"its_unstable_mode_moves_most": "O", "moving_O's_metals": "Sn at 1.95 Å (6 O), Sn at 2.16 Å (7 O), Zn at 2.42 Å (5 O)", "atoms_within_3.5_Å_of_the_moving_O_xyz": "O 0.00 0.00 0.00; Sn 0.31 -1.11 1.57; Sn -1.30 -0.37 -1.69; Zn -1.34 2.01 0.08; O 0.84 -0.64 -2.35; O -2.69 0.22 -0.03; O 1.38 2.25 -1.32; O -1.62 -1.95 1.53; O -1.65 1.63 -1.92; O -0.84 -2.47 -1.68; O 0.76 -3.00 0.50; Sn 1.27 -2.44 -1.55; O 0.57 0.15 3.11; O -1.31 2.30 2.01; O 2.68 1.22 1.59; Sn 3.36 -0.28 0.43", "imaginary_wavenumber_cm⁻¹": 88}, "end": {"metals_about_the_emptied_site": "Sn3"}, "end_over_the_start_eV": {"r²SCAN": -0.99, "HSE06": -0.87, "DD-PBE0": -0.87, "HISS": -0.78, "HSE06, relaxed": -0.91}, "barrier_eV": {"r²SCAN": 0.85, "HSE06": 0.95, "DD-PBE0": 0.96, "HISS": 1.16}, "barrier's_range_across_methods": {"eV": 0.32, "percent_of_their_mean": 32}, "zero-point_change_eV": -0.08, "rates": {"100 °C": {"prefactor_THz": 92.0, "log10_of_the_rate_per_second": {"r²SCAN": 2.5, "HSE06": 1.2, "DD-PBE0": 0.9, "HISS": -1.7}, "range_in_decades": 4.3}, "250 °C": {"prefactor_THz": 65.0, "log10_of_the_rate_per_second": {"r²SCAN": 5.7, "HSE06": 4.7, "DD-PBE0": 4.5, "HISS": 2.6}, "range_in_decades": 3.0}, "400 °C": {"prefactor_THz": 56.0, "log10_of_the_rate_per_second": {"r²SCAN": 7.4, "HSE06": 6.7, "DD-PBE0": 6.5, "HISS": 5.1}, "range_in_decades": 2.4}}, "notes": ["At the saddle, a run in relaxed HSE06 failed."]}, {"hop": "the vacancy moves", "saddles_on_the_way": 2, "film's_change": {"furthest_move": "O by 2.20 Å", "move_over_0.5_Å": "6 O", "bonds_broken": "3 Sn–O", "bonds_made": "2 Sn–O and 1 Zn–O"}, "saddle": {"its_unstable_mode_moves_most": "O", "moving_O's_metals": "Sn at 1.94 Å (5 O), Sn at 1.99 Å (6 O)", "atoms_within_3.5_Å_of_the_moving_O_xyz": "O 0.00 0.00 0.00; Sn 0.98 1.39 -0.94; Sn -0.32 -1.03 1.67; O 1.66 -1.69 1.31; O -2.14 -1.57 0.68; O -0.66 2.34 -1.49; O 2.84 0.60 0.08; O -1.77 0.37 2.33; O 1.94 0.36 -2.32; Sn 2.46 0.13 2.01; Sn 0.64 -2.45 -1.93; O 0.76 -0.07 3.16", "imaginary_wavenumber_cm⁻¹": 111}, "end": {"metals_about_the_emptied_site": "Sn4"}, "end_over_the_start_eV": {"r²SCAN": 1.0, "HSE06": 1.01, "DD-PBE0": 1.02, "HISS": 1.07, "HSE06, relaxed": 1.01}, "barrier_eV": {"r²SCAN": 1.35, "HSE06": 1.29, "DD-PBE0": 1.28, "HISS": 1.23, "HSE06, relaxed": 1.28}, "barrier's_range_across_methods": {"eV": 0.12, "percent_of_their_mean": 9}, "zero-point_change_eV": 0.02, "rates": {"100 °C": {"prefactor_THz": 3.7, "log10_of_the_rate_per_second": {"r²SCAN": -5.6, "HSE06": -4.8, "DD-PBE0": -4.7, "HISS": -4.0, "HSE06, relaxed": -4.7}, "range_in_decades": 1.6}, "250 °C": {"prefactor_THz": 4.3, "log10_of_the_rate_per_second": {"r²SCAN": -0.3, "HSE06": 0.3, "DD-PBE0": 0.3, "HISS": 0.8, "HSE06, relaxed": 0.3}, "range_in_decades": 1.2}, "400 °C": {"prefactor_THz": 4.6, "log10_of_the_rate_per_second": {"r²SCAN": 2.6, "HSE06": 3.0, "DD-PBE0": 3.1, "HISS": 3.5, "HSE06, relaxed": 3.1}, "range_in_decades": 0.9}}}]}, {"charge": "0", "start": {"vacant_O_site_in_the_perfect_film": {"its_metals_(and_how_many_O_each_has)": "Sn at 2.03 Å (6 O), Sn at 2.10 Å (6 O), Sn at 2.20 Å (7 O)", "Bader_charge_e": -1.28, "electron's_potential_energy_over_the_mean_at_O_eV": 0.12}, "trapped_electrons": {"of_the_highest_filled_level": "Sn with 5 O has 30% (and gains 0.88 e)"}}, "search": "14 relaxations at neighbouring places, 15 NEBs and 12 saddles", "ionising": "It can give electrons to the conduction band. In r²SCAN the lowest such way found has its top 0.03 eV over the start. That is only an upper bound, and has no rate, since the band lies well over its true edge at this k-point. That way is lower than any hop that was found at this charge, so in r²SCAN it would probably ionise first.", "hops": [{"hop": "the vacancy moves", "saddles_on_the_way": 1, "at_the_highest": "a rearrangement on the way", "film's_change": {"furthest_move": "O by 3.54 Å", "move_over_0.5_Å": "1 O and 2 Zn", "bonds_broken": "3 Sn–O and 2 Zn–O", "bonds_made": "3 Sn–O and 1 Zn–O"}, "saddle": {"its_unstable_mode_moves_most": "O", "moving_O's_metals": "Sn at 2.09 Å (6 O), Sn at 2.15 Å (6 O)", "atoms_within_3.5_Å_of_the_moving_O_xyz": "O 0.00 0.00 0.00; Sn -0.05 -0.38 -2.06; Sn 1.14 -1.70 0.65; O 1.77 -1.22 -1.29; O -0.75 -2.51 0.86; O 2.64 0.90 0.52; Sn -1.02 2.61 -0.58; O -1.22 -2.07 -1.84; O 0.04 2.72 1.34; Sn 1.70 1.92 1.97; O 1.40 0.98 -2.75; O -3.06 -1.13 0.40; Sn 2.99 0.47 -1.54", "imaginary_wavenumber_cm⁻¹": 59}, "end": {"trapped_electrons": {"of_the_highest_filled_level": "Sn with 5 O has 26% (and gains 0.89 e), Sn with 5 O has 8% (and gains 0.30 e)", "closest_of_those_metals": "Sn–Sn at 3.31 Å, against 3.60 in the perfect film"}, "metals_about_the_emptied_site": "Sn2"}, "end_over_the_start_eV": {"r²SCAN": -0.2, "HSE06": -0.19, "DD-PBE0": -0.21, "HISS": -0.27, "HSE06, relaxed": -0.16}, "barrier_eV": {"r²SCAN": 2.34, "HSE06": 2.5, "DD-PBE0": 2.54, "HISS": 2.87, "HSE06, relaxed": 2.54}, "barrier's_range_across_methods": {"eV": 0.54, "percent_of_their_mean": 21}, "zero-point_change_eV": -0.05, "rates": {"100 °C": {"prefactor_THz": 120.0, "log10_of_the_rate_per_second": {"DD-PBE0": -20.3, "HISS": -24.7}, "range_in_decades": 4.4}, "250 °C": {"prefactor_THz": 100.0, "log10_of_the_rate_per_second": {"DD-PBE0": -10.5, "HISS": -13.6}, "range_in_decades": 3.1}, "400 °C": {"prefactor_THz": 97.0, "log10_of_the_rate_per_second": {"DD-PBE0": -5.1, "HISS": -7.5}, "range_in_decades": 2.4}}, "notes": ["At the saddle, in r²SCAN, HSE06 and relaxed HSE06, the highest filled level lies over the conduction edge or within 0.3 eV of it, so in a larger cell the band may take its electrons."]}], "notes": ["The search went on past any minimum in which its electrons stayed on the same two metals, or in the same lone pair of a Sn, Sb or Ge, and counted that as its own site.", "At the start, in r²SCAN, the highest filled level lies over the conduction edge or within 0.3 eV of it, so in a larger cell the band may take its electrons."]}], "note_on_the_runs": "A run of rough relaxations has up to four, with the time of all and the steps of the longest.", "run_times": ["rough r²SCAN relaxations of a search, in our DFT code, 8 runs (151 atoms): 156 to 915 s each on 4 vCPUs (AMD EPYC, AMD EPYC 9755, Intel Xeon).", "rough r²SCAN bands, with their saddles and descents, in our DFT code, 32 runs (151 atoms): 336 to 3,243 s each on 4 vCPUs (AMD EPYC, AMD EPYC 9755, Intel Xeon).", "r²SCAN saddle search and single point, in our DFT code, 4 runs (151 atoms): 159 to 279 s each on 8 vCPUs (AMD EPYC, Intel Xeon).", "single points in HSE06, DD-PBE0, HISS, with the search for lower states, in our DFT code, 8 runs (151 atoms): 35 to 87 s each on one H100.", "HSE06 saddle search and single point, in our DFT code, 3 runs (151 atoms): 30 to 37 s each on one H100.", "r²SCAN relaxation and single point, in our DFT code, 5 runs (151 atoms): 129 to 293 s each on 8 vCPUs (AMD EPYC, AMD EPYC 9755, Intel Xeon).", "HSE06 relaxation and single point, in our DFT code, 4 runs (151 atoms): 19 to 41 s each on one H100.", "the whole cell's rough r²SCAN force constants, by finite differences, in our DFT code, 7 runs (151 atoms): 131 to 161 s each on one H100.", "single points in r²SCAN, HSE06, DD-PBE0, HISS, with the search for lower states, in our DFT code, 2 runs (151 atoms): 35 to 36 s each on one H100."]}